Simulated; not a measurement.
{"formula": "Ba8Sr6Ni", "space_group": "R-3", "property": "a calculation that gave no result", "of": {"calculation": "the spins' linear response", "settings": {"transition": "Curie", "functional": "r2SCAN"}}, "method": {"name": "the spins' linear response, for the crystal as relaxed in r²SCAN", "program": "dft"}, "notes": ["The remaining notes are on the crystal's structure and ground state.", "r²SCAN can give a metal moments that are too large, or that the real one lacks, and can choose the wrong order."], "structure": {"cell": {"a": 11.805, "c": 21.983}, "sites": [["Ba", "6c", 0, 0, 0.2545], ["Ba", "18f", 0.0461, 0.2321, 0.9189], ["Sr", "18f", 0.0548, 0.2363, 0.4192], ["Ni", "3a", 0, 0, 0]], "relaxed_in": "r²SCAN", "starting_structure": "a guess, made by putting other elements into another crystal's structure, and relaxing or resizing it with learned potentials"}, "ground_state": {"method": "r²SCAN", "program": "dft", "energy_above_hull_meV_per_atom": 18, "magnetic_order": "ferromagnetic", "kind_of_order_is_decided_in_this_method": false}, "notes_on_the_results": {"notes": ["The calculation in r²SCAN gave no ordering temperature. The response couldn't be completed, as happens where a moment dies on the finer mesh or the state is unstable, so there are no values."]}, "run_times": {"this_calculation": ["r²SCAN single point (15 atoms, 3×3×3 k-mesh, spin-polarised, light settings): 17 s on 16 vCPUs (AMD EPYC).", "r²SCAN single point with exchange couplings, stopped by an error (15 atoms, 5×5×5 k-mesh, spin-polarised): 40 min on 16 vCPUs (AMD EPYC).", "Together these used 11 vCPU-hours."]}}